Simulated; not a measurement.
{"series": "On amorphous HfO₂ with 6.7 F per nm², one Hf atom takes one CO after another", "what_changes": "their number", "about": "These values are gathered from the members' own records, and the series may have further members that aren't given here. A pair of members is compared in the methods that have both. The methods disagree on it if two put it in opposite orders, each by more than any stated margin, and it's otherwise too close to tell if one is within that margin. Signs are counted likewise. A percentage is null where the mean size is within the margin. Agreement between methods doesn't show that they're right.", "quantities": [{"quantity": "the energy to take up the last ligand, in eV", "methods_and_checks": ["A model of a step in thermal atomic layer etching. Materials and reagents are varied systematically, so this pair needn't be a known or workable etch. Each value is the energy of its equation's right side less the left, so a large positive one is a very unfavourable step. What isn't in square brackets is a gas. Each gas is the one written molecule, though some would condense or form dimers, as those of Al and Ga do strongly. Plane-wave PAW DFT, with no zero-point terms. Learned potentials proposed the structures, r²SCAN+rVV10 converged them, and any other method is a single point on those. RPBE has no dispersion term, so can put a state that dispersion binds, as it does a large adsorbed molecule, far too high. This sort of step hasn't been checked against measurements on surfaces. With two or more ligands on the atom, one search alone can miss a far lower form. "], "members": [{"member": "1", "note": "[surface] + CO → [Hf with 1 CO]. It starts from a rebuilt surface, 0.21 eV below the prepared one in r²SCAN+rVV10, in which the Hf atom has 5 F and 1 O as neighbours. An O and an F beside that atom have traded sites. With 1 CO, 1 of the surface's own O has changed site. That state's energy includes this, on which the methods can differ much. By a learned potential, the surface with 1 CO on its Hf atom is metastable by about 0.4 eV. The whole face can rebuild to a lower form. Its own record lists a doubt.", "r²SCAN+rVV10": -0.21, "HSE06-D3(BJ)": -0.05, "rev-vdW-DF2": 0.03, "RPBE": 1.0, "ωB97M-V": -0.17}, {"member": "2", "note": "[Hf with 1 CO] + CO → [Hf with 2 CO]. It starts from a rebuilt surface, 0.21 eV below the prepared one in r²SCAN+rVV10, in which the Hf atom has 5 F and 1 O as neighbours. An O and an F beside that atom have traded sites. With 1 CO, 1 of the surface's own O has changed site. That state's energy includes this, on which the methods can differ much. By a learned potential, the surface with 2 CO on its Hf atom is metastable by about 0.8 eV. The whole face can rebuild to a lower form. Its own record lists a doubt.", "r²SCAN+rVV10": 0.04, "HSE06-D3(BJ)": -0.08, "rev-vdW-DF2": -0.14, "RPBE": -0.71, "ωB97M-V": 0.15}], "agreement": {"margin": 0.03, "all methods but RPBE": {"on_each_member's_sign": {"agree": 0, "disagree": 1, "too_close_to_tell": 1}, "on_each_pair's_order": {"agree": 0, "disagree": 1}}, "all methods": {"on_each_member's_sign": {"agree": 0, "disagree": 2}, "on_each_pair's_order": {"agree": 0, "disagree": 1}}, "HSE06-D3(BJ) against r²SCAN+rVV10": {"on_each_member's_sign": {"agree": 1, "disagree": 1}, "on_each_pair's_order": {"agree": 0, "disagree": 0, "too_close_to_tell": 1}, "mean_difference": 0.02, "mean_absolute_difference_as_percent_of_the_mean_size": 112.0, "mean_absolute_difference_in_changes_between_members_as_percent_of_their_mean_size": 112.0}, "rev-vdW-DF2 against r²SCAN+rVV10": {"on_each_member's_sign": {"agree": 0, "disagree": 1, "too_close_to_tell": 1}, "on_each_pair's_order": {"agree": 0, "disagree": 1}, "mean_difference": 0.03, "mean_absolute_difference_as_percent_of_the_mean_size": 168.0, "mean_absolute_difference_in_changes_between_members_as_percent_of_their_mean_size": 168.0}, "ωB97M-V against r²SCAN+rVV10": {"on_each_member's_sign": {"agree": 2, "disagree": 0}, "on_each_pair's_order": {"agree": 1, "disagree": 0}, "mean_difference": 0.075, "mean_absolute_difference_as_percent_of_the_mean_size": 60.0, "mean_absolute_difference_in_changes_between_members_as_percent_of_their_mean_size": 28.0}, "RPBE against r²SCAN+rVV10": {"on_each_member's_sign": {"agree": 0, "disagree": 2}, "on_each_pair's_order": {"agree": 0, "disagree": 1}, "mean_difference": 0.23, "mean_absolute_difference_as_percent_of_the_mean_size": 784.0, "mean_absolute_difference_in_changes_between_members_as_percent_of_their_mean_size": 784.0}}}, {"quantity": "the energy for the atom to leave with its ligands, in eV", "methods_and_checks": ["A model of a step in thermal atomic layer etching. Materials and reagents are varied systematically, so this pair needn't be a known or workable etch. Each value is the energy of its equation's right side less the left, so a large positive one is a very unfavourable step. What isn't in square brackets is a gas. Each gas is the one written molecule, though some would condense or form dimers, as those of Al and Ga do strongly. Plane-wave PAW DFT, with no zero-point terms. Learned potentials proposed the structures, r²SCAN+rVV10 converged them, and any other method is a single point on those. RPBE has no dispersion term, so can put a state that dispersion binds, as it does a large adsorbed molecule, far too high. This sort of step hasn't been checked against measurements on surfaces. With two or more ligands on the atom, one search alone can miss a far lower form. "], "members": [{"member": "1", "note": "[Hf with 1 CO] → [vacancy] + HfF₄(CO). It starts from a rebuilt surface, 0.21 eV below the prepared one in r²SCAN+rVV10, in which the Hf atom has 5 F and 1 O as neighbours. An O and an F beside that atom have traded sites. With 1 CO, 1 of the surface's own O has changed site. That state's energy includes this, on which the methods can differ much. Around the vacancy, 1 of the surface's own O has changed site. That state's energy includes this, on which the methods can differ much. By a learned potential, the surface with 1 CO on its Hf atom is metastable by about 0.4 eV. The whole face can rebuild to a lower form. Its own record lists a doubt.", "r²SCAN+rVV10": 4.37, "HSE06-D3(BJ)": 4.01, "rev-vdW-DF2": 3.32, "RPBE": 0.86, "ωB97M-V": 4.52}, {"member": "2", "note": "[Hf with 2 CO] → [vacancy] + HfF₄(CO)₂. It starts from a rebuilt surface, 0.21 eV below the prepared one in r²SCAN+rVV10, in which the Hf atom has 5 F and 1 O as neighbours. An O and an F beside that atom have traded sites. Around the vacancy, 1 of the surface's own O has changed site. That state's energy includes this, on which the methods can differ much. By a learned potential, the surface with 2 CO on its Hf atom is metastable by about 0.8 eV. The whole face can rebuild to a lower form. Its own record lists a doubt.", "r²SCAN+rVV10": 4.04, "HSE06-D3(BJ)": 3.85, "rev-vdW-DF2": 3.24, "RPBE": 1.53, "ωB97M-V": 4.12}], "agreement": {"margin": 0.03, "all methods but RPBE": {"on_each_member's_sign": {"agree": 2, "disagree": 0}, "on_each_pair's_order": {"agree": 1, "disagree": 0}}, "all methods": {"on_each_member's_sign": {"agree": 2, "disagree": 0}, "on_each_pair's_order": {"agree": 0, "disagree": 1}}, "HSE06-D3(BJ) against r²SCAN+rVV10": {"on_each_member's_sign": {"agree": 2, "disagree": 0}, "on_each_pair's_order": {"agree": 1, "disagree": 0}, "mean_difference": -0.275, "mean_absolute_difference_as_percent_of_the_mean_size": 6.5, "mean_absolute_difference_in_changes_between_members_as_percent_of_their_mean_size": 51.5}, "rev-vdW-DF2 against r²SCAN+rVV10": {"on_each_member's_sign": {"agree": 2, "disagree": 0}, "on_each_pair's_order": {"agree": 1, "disagree": 0}, "mean_difference": -0.925, "mean_absolute_difference_as_percent_of_the_mean_size": 22.0, "mean_absolute_difference_in_changes_between_members_as_percent_of_their_mean_size": 75.8}, "ωB97M-V against r²SCAN+rVV10": {"on_each_member's_sign": {"agree": 2, "disagree": 0}, "on_each_pair's_order": {"agree": 1, "disagree": 0}, "mean_difference": 0.115, "mean_absolute_difference_as_percent_of_the_mean_size": 2.7, "mean_absolute_difference_in_changes_between_members_as_percent_of_their_mean_size": 21.2}, "RPBE against r²SCAN+rVV10": {"on_each_member's_sign": {"agree": 2, "disagree": 0}, "on_each_pair's_order": {"agree": 0, "disagree": 1}, "mean_difference": -3.01, "mean_absolute_difference_as_percent_of_the_mean_size": 71.6, "mean_absolute_difference_in_changes_between_members_as_percent_of_their_mean_size": 303.0}}}, {"quantity": "the energy of the whole removal from this site, in eV", "methods_and_checks": ["A model of a step in thermal atomic layer etching. Materials and reagents are varied systematically, so this pair needn't be a known or workable etch. Each value is the energy of its equation's right side less the left, so a large positive one is a very unfavourable step. What isn't in square brackets is a gas. Each gas is the one written molecule, though some would condense or form dimers, as those of Al and Ga do strongly. Plane-wave PAW DFT, with no zero-point terms. Learned potentials proposed the structures, r²SCAN+rVV10 converged them, and any other method is a single point on those. RPBE has no dispersion term, so can put a state that dispersion binds, as it does a large adsorbed molecule, far too high. This sort of step hasn't been checked against measurements on surfaces. With two or more ligands on the atom, one search alone can miss a far lower form. "], "members": [{"member": "1", "note": "[surface] + CO → [vacancy] + HfF₄(CO). It starts from a rebuilt surface, 0.21 eV below the prepared one in r²SCAN+rVV10, in which the Hf atom has 5 F and 1 O as neighbours. An O and an F beside that atom have traded sites. Around the vacancy, 1 of the surface's own O has changed site. That state's energy includes this, on which the methods can differ much. The whole face can rebuild to a lower form. Its own record lists a doubt.", "r²SCAN+rVV10": 4.16, "HSE06-D3(BJ)": 3.96, "rev-vdW-DF2": 3.35, "RPBE": 1.86, "ωB97M-V": 4.35}, {"member": "2", "note": "[surface] + 2 CO → [vacancy] + HfF₄(CO)₂. It starts from a rebuilt surface, 0.21 eV below the prepared one in r²SCAN+rVV10, in which the Hf atom has 5 F and 1 O as neighbours. An O and an F beside that atom have traded sites. Around the vacancy, 1 of the surface's own O has changed site. That state's energy includes this, on which the methods can differ much. The whole face can rebuild to a lower form. Its own record lists a doubt.", "r²SCAN+rVV10": 3.87, "HSE06-D3(BJ)": 3.72, "rev-vdW-DF2": 3.13, "RPBE": 1.82, "ωB97M-V": 4.1}], "agreement": {"margin": 0.03, "all methods but RPBE": {"on_each_member's_sign": {"agree": 2, "disagree": 0}, "on_each_pair's_order": {"agree": 1, "disagree": 0}}, "all methods": {"on_each_member's_sign": {"agree": 2, "disagree": 0}, "on_each_pair's_order": {"agree": 1, "disagree": 0}}, "HSE06-D3(BJ) against r²SCAN+rVV10": {"on_each_member's_sign": {"agree": 2, "disagree": 0}, "on_each_pair's_order": {"agree": 1, "disagree": 0}, "mean_difference": -0.175, "mean_absolute_difference_as_percent_of_the_mean_size": 4.4, "mean_absolute_difference_in_changes_between_members_as_percent_of_their_mean_size": 17.2}, "rev-vdW-DF2 against r²SCAN+rVV10": {"on_each_member's_sign": {"agree": 2, "disagree": 0}, "on_each_pair's_order": {"agree": 1, "disagree": 0}, "mean_difference": -0.775, "mean_absolute_difference_as_percent_of_the_mean_size": 19.3, "mean_absolute_difference_in_changes_between_members_as_percent_of_their_mean_size": 24.1}, "ωB97M-V against r²SCAN+rVV10": {"on_each_member's_sign": {"agree": 2, "disagree": 0}, "on_each_pair's_order": {"agree": 1, "disagree": 0}, "mean_difference": 0.21, "mean_absolute_difference_as_percent_of_the_mean_size": 5.2, "mean_absolute_difference_in_changes_between_members_as_percent_of_their_mean_size": 13.8}, "RPBE against r²SCAN+rVV10": {"on_each_member's_sign": {"agree": 2, "disagree": 0}, "on_each_pair's_order": {"agree": 1, "disagree": 0}, "mean_difference": -2.17, "mean_absolute_difference_as_percent_of_the_mean_size": 54.2, "mean_absolute_difference_in_changes_between_members_as_percent_of_their_mean_size": 86.2}}}]}